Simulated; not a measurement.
{"series": "Adsorption of light diatomic gases on Si(100)-(2×1), with one H on each dimer atom", "what_changes": "the molecule", "about": "These values are gathered from the members' own records, and the series may have further members that aren't given here. A pair of members is compared in the methods that have both. The methods disagree on it if two put it in opposite orders, each by more than any stated margin, and it's otherwise too close to tell if one is within that margin. Signs are counted likewise. A percentage is null where the mean size is within the margin. Agreement between methods doesn't show that they're right.", "quantities": [{"quantity": "adsorption energy, in eV", "methods_and_checks": ["Plane-wave PAW DFT, with one adsorbate in a periodic slab's cell. A learned potential proposed the poses, r²SCAN+rVV10 relaxed the best, and the other functionals took its lowest structure, which they relaxed again on metals and left as it was elsewhere, so another form may be lower in them. Each value is for the lowest structure found in which the adsorbate stays whole, counted from the clean slab and the free adsorbate, and is negative for binding. A member that reacted in every start, or in effect in its lowest structure, is missing. Reactions weren't searched for and no barrier was calculated, so a member with no remark on a lower product may be only metastable too. Members can also differ in their cell, as each one's coverage shows, and unlike surfaces in their slab's thickness and in how fully they're ended."], "members": [{"member": "H2", "note": "0.8 per nm²; no bond to the surface; its class is unchecked against measurements", "r²SCAN+rVV10": -0.04, "rev-vdW-DF2": -0.05, "RPBE-D3": -0.06, "HSE06-D3": -0.08, "ωB97M-V": -0.08}, {"member": "N2", "note": "0.8 per nm²; no bond to the surface; its class is unchecked against measurements", "r²SCAN+rVV10": -0.1, "rev-vdW-DF2": -0.1, "RPBE-D3": -0.1, "HSE06-D3": -0.14, "ωB97M-V": -0.13}, {"member": "CO", "note": "0.8 per nm²; no bond to the surface; the search also met a lower product of a reaction, at -0.31 eV in r²SCAN+rVV10; its class is unchecked against measurements", "r²SCAN+rVV10": -0.15, "rev-vdW-DF2": -0.14, "RPBE-D3": -0.12, "HSE06-D3": -0.2, "ωB97M-V": -0.19}, {"member": "NO", "note": "0.8 per nm²; no bond to the surface; the search also met a lower product of a reaction, at -1.43 eV in r²SCAN+rVV10; its class is unchecked against measurements", "r²SCAN+rVV10": -0.2, "rev-vdW-DF2": -0.2, "RPBE-D3": -0.14, "HSE06-D3": -0.14, "ωB97M-V": -0.15}], "agreement": {"margin": 0.05, "all methods": {"on_each_member's_sign": {"agree": 3, "disagree": 0, "too_close_to_tell": 1}, "on_each_pair's_order": {"agree": 2, "disagree": 1, "too_close_to_tell": 3}}, "rev-vdW-DF2 against r²SCAN+rVV10": {"on_each_member's_sign": {"agree": 3, "disagree": 0, "too_close_to_tell": 1}, "on_each_pair's_order": {"agree": 3, "disagree": 0, "too_close_to_tell": 3}, "mean_difference": 0.0, "mean_absolute_difference_as_percent_of_the_mean_size": 4.1, "mean_absolute_difference_in_changes_between_members_as_percent_of_their_mean_size": 11.3}, "RPBE-D3 against r²SCAN+rVV10": {"on_each_member's_sign": {"agree": 3, "disagree": 0, "too_close_to_tell": 1}, "on_each_pair's_order": {"agree": 2, "disagree": 0, "too_close_to_tell": 4}, "mean_difference": 0.0175, "mean_absolute_difference_as_percent_of_the_mean_size": 22.4, "mean_absolute_difference_in_changes_between_members_as_percent_of_their_mean_size": 50.9}, "HSE06-D3 against r²SCAN+rVV10": {"on_each_member's_sign": {"agree": 3, "disagree": 0, "too_close_to_tell": 1}, "on_each_pair's_order": {"agree": 3, "disagree": 0, "too_close_to_tell": 3}, "mean_difference": -0.0175, "mean_absolute_difference_as_percent_of_the_mean_size": 38.8, "mean_absolute_difference_in_changes_between_members_as_percent_of_their_mean_size": 62.3}, "ωB97M-V against r²SCAN+rVV10": {"on_each_member's_sign": {"agree": 3, "disagree": 0, "too_close_to_tell": 1}, "on_each_pair's_order": {"agree": 2, "disagree": 0, "too_close_to_tell": 4}, "mean_difference": -0.015, "mean_absolute_difference_as_percent_of_the_mean_size": 32.7, "mean_absolute_difference_in_changes_between_members_as_percent_of_their_mean_size": 52.8}}}]}